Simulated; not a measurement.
{"reaction": "RhCl(CO)2 + Al(C2H5)3 → Rh(C2H5)(CO)2 + Al(C2H5)2Cl", "what": "Exchange of ligands in the gas: Cl on Rh changes places with C2H5 on the Al of Al(C2H5)3.", "about": "One reaction of two uncharged molecules in the gas. The first is a precursor for atomic layer or chemical vapour deposition, a fragment of one or the product of its earlier exchanges, and the other a co-reactant, etchant, by-product or radical that it may meet. Such reactions run where doses overlap, and are only analogues of those on a surface. The reaction was listed by rule, so the same pair may react faster in another way, and its molecules may never have been made. Each is taken as a monomer, though some, such as BH3 and many of Al's, dimerise. Formulas show which atoms are joined, and no multiple bonds.", "method": {"program": "PySCF 2.15.1, in Gaussian basis sets with density fitting. Elements beyond Kr have scalar-relativistic core potentials, and lighter ones no relativity.", "search": "The learned potential OrbMol-v2 searched each molecule's shapes, conformers and spins. It sought the path from random guesses with the bonds half made, and by drawing the free molecules together, and followed each saddle down on both sides. Isomers of one complex are taken to interconvert freely.", "structures": "The lowest few forms of each molecule and the lowest path's saddles were relaxed in ωB97X-D3(BJ), in def2-TZVP with def2-SVP on C and H. So were that path's intermediates, and the reactants' complex and the deepest one where the potential binds them by over 34 kJ/mol, in one whole spin. That functional also gave the harmonic vibrations (by finite differences), the dipoles, the Mayer bond orders and the Hirshfeld charges, whose free atoms are spherical, spin-restricted Hartree–Fock ones.", "energies": "Single points on those structures in def2-TZVPD, with no counterpoise correction. ωB97M-V is the main method, and each molecule has the spin that is lowest in it. Open shells are unrestricted, and so is a singlet saddle, pair's complex or molecule with a partly filled d shell, where ωB97X-D3(BJ) finds that lower. Those states were tested for stability only in that functional, from which the others start. The d⁰ molecules of Cr, Ru and Os were tested too, unless a doubt says otherwise, but are taken as open shells only where all four functionals prefer that by 8 kJ/mol or more, since exact exchange favours it. Other singlet molecules are restricted and untested. r²SCAN has no exact exchange, and usually puts barriers too low. Spin–orbit coupling is left out, but for the levels of free O, OH and halogen atoms, which are from separate first-order PBE0 runs in our DFT code.", "CCSD(T)": "On restricted Hartree–Fock orbitals with a frozen core, in def2-TZVPP, plus MP2's change on going to def2-QZVPP. It isn't extrapolated to a complete basis. Transition metals' outer s and p shells, and the d shells of Ga to Br and In to I, are correlated in these valence bases with no counterpoise correction, which overbinds their saddles and complexes (by up to 26 kJ/mol, or 39%, in a few tests in MP2).", "thermal_terms": "Ideal gases at 1 bar, of rigid rotors with unscaled harmonic vibrations, each in one conformer. The entropy of modes under about 100 cm⁻¹ is damped by Grimme's formula. All the methods share these terms.", "rates": "Transition-state theory from the free reactants over each saddle, with Eckart's tunnelling. That is in series with their meeting, as hard spheres 5 Å across, and with the products' parting, by detailed balance with such a meeting (or for a single product, with its falling apart at kT/h). They're forward rates, in the limit of high pressure, with any complex in a steady state. An error of 10 kJ/mol changes one eightfold at 300 °C. The shared entropies' error can be tenfold too, and isn't in the spread."}, "known_errors": ["Against measurements on small molecules, ωB97M-V missed three of our five marks. Its reaction enthalpies are off by 7 kJ/mol on average (8%) in 27 cases with no transition metal, which passed, and by 20 (24%) in 14 with one, which missed. Its 16 rates of abstraction are off threefold on average, which passed. Its 12 other rates are off twentyfold, and their changes between like cases by 106%, which missed. The worst are its only two of transition metals: Ti(NMe2)4 with NH3 is ten million times too slow, for no known reason, and Fe(CO)4 with H2, which changes spin, 20,000 times too fast. Its 20 activation energies are off by 7 kJ/mol (42%), which missed. In that order CCSD(T), which lacks that Ti case, is off by 6%, 16%, elevenfold, eightfold and 21%. Four more cases have no calculated rate. Nearly all the rates are of silanes and germanes, and none is of Mo, W, Ru, Rh or Ir, nor of an exchange between centres, a silylation, an addition to an oxo or a transfer of O.", "In 47 random cases with a rate, most of them small, a separate search from other random starts gave one over ten times higher in 1 (2%), by 300,000 times, and over ten times lower in 2.", "DFT refines only the potential's lowest saddle for a stage, unless that fails. "], "molecules": {"RhCl(CO)2": {"spin": "singlet", "reacting_bonds": ["Rh–Cl 2.24 Å, order 0.84"], "charges_e": ["Rh +0.27"], "dipole_D": 3.4, "symmetry_number": 1}, "Al(C2H5)3": {"spin": "singlet", "reacting_bonds": ["Al–C 1.96 Å, order 1.03"], "charges_e": ["Al +0.57"], "dipole_D": 0.0, "symmetry_number": 3}, "Rh(C2H5)(CO)2": {"spin": "singlet", "reacting_bonds": ["Rh–C 2.05 Å, order 0.75"], "charges_e": ["Rh +0.14"], "dipole_D": 2.65, "symmetry_number": 1}, "Al(C2H5)2Cl": {"spin": "singlet", "reacting_bonds": ["Al–Cl 2.11 Å, order 1.14"], "charges_e": ["Al +0.56"], "dipole_D": 2.16, "symmetry_number": 2}}, "reaction_enthalpy_at_298_K_kJ_mol": {"ωB97M-V": -102.8, "PW6B95-D3(BJ)": -104.0, "PBE0-D3(BJ)": -101.9, "r²SCAN-D4": -106.1, "CCSD(T)": -112.8, "range": "10.9 kJ/mol, 10% of their mean size", "signs": "agree"}, "of_which_zero_point_kJ_mol": 1.2, "reaction_entropy_at_298_K_J_mol_K": -14.0, "ωB97M-V_reaction_free_energy_at_1_bar_kJ_mol": {"100 °C": -97.9, "200 °C": -97.1, "300 °C": -96.3, "400 °C": -95.5}, "paths": [{"whole_spin": "singlet", "tries": 100, "path": "The lowest found. A lower one may exist.", "stages": [{"no_barrier": "On the potential the free reactants can fall together into an intermediate with both the old and the new bonds with no barrier. ωB97X-D3(BJ) single points at 18 places on that approach, from +8 to -212 kJ/mol over those molecules in their lowest spins, show none over 4 kJ/mol, though one between two of them wouldn't show, and that functional and basis tend to bind more than ωB97M-V does."}, {"no_barrier": "On the potential the free products can fall together into an intermediate with both the old and the new bonds with no barrier. ωB97X-D3(BJ) single points at 20 places on that approach, from +4 to -109 kJ/mol over those molecules in their lowest spins, show none over 4 kJ/mol, though one between two of them wouldn't show, and that functional and basis tend to bind more than ωB97M-V does."}], "lowest_complexes_found": [{"what": "an intermediate with both the old and the new bonds", "enthalpy_over_the_free_reactants_at_298_K_kJ_mol": {"ωB97M-V": -182.1, "PW6B95-D3(BJ)": -184.1, "PBE0-D3(BJ)": -179.8, "r²SCAN-D4": -179.5, "range": "4.6 kJ/mol, 3% of their mean size", "signs": "agree"}, "entropy_at_298_K_J_mol_K": -204.7, "parting": ["Rh–Cl 2.39 Å, order 0.52", "Al–C 2.19 Å, order 0.43"], "forming": ["Rh–C 2.20 Å, order 0.55", "Al–Cl 2.29 Å, order 0.62"], "other_bonds_between_the_two": ["Rh–Al 2.65 Å, order 0.21"], "charge_on_the_first_reactants_atoms_e": 0.08}, {"what": "the reactants' complex", "enthalpy_over_the_free_reactants_at_298_K_kJ_mol": {"ωB97M-V": -141.6, "PW6B95-D3(BJ)": -141.6, "PBE0-D3(BJ)": -141.2, "r²SCAN-D4": -147.2, "range": "6.0 kJ/mol, 4% of their mean size", "signs": "agree"}, "entropy_at_298_K_J_mol_K": -201.2, "parting": ["Rh–Cl 2.31 Å, order 0.84", "Al–C 2.21 Å, order 0.45"], "forming": ["Rh–C 2.17 Å, order 0.60", "Al–Cl 3.40 Å, order 0.00"], "other_bonds_between_the_two": ["Rh–Al 2.39 Å, order 0.57"], "charge_on_the_first_reactants_atoms_e": 0.0}]}], "rates": {"no_saddle": "The methods enter only by the reaction's free energy, so their agreement says nothing of the rate's error.", "°C": [100, 200, 300, 400], "log10_rate_constant_cm3_per_molecule_and_s": {"hard spheres": [-9.6, -9.5, -9.5, -9.5]}, "ωB97M-V_log10_chance_per_collision": [0.0, 0.0, 0.0, 0.0], "ωB97M-V_limited_at_300_°C_by": "the reactants' meeting, so this is only a ceiling, and the need to line up can make the real rate far lower"}, "run_times": ["search over shapes, conformers and spins, with the learned potential OrbMol-v2, 4 runs (6 to 22 atoms): 26 to 98 s each on 4 vCPUs (AMD EPYC).", "ωB97X-D3(BJ) relaxations and vibrations, and single points in four functionals, in PySCF (6 atoms): 1,873 s on 16 vCPUs (AMD EPYC).", "ωB97X-D3(BJ) relaxations and vibrations, and single points in four functionals, in PySCF, 3 runs (12 to 22 atoms): 340 to 856 s each on 8 vCPUs (AMD EPYC).", "search for a reaction's path, with the learned potential OrbMol-v2 (28 atoms): 1,197 s on 16 vCPUs (AMD EPYC).", "ωB97X-D3(BJ) single points along a path, in PySCF, 2 runs (28 atoms): 1,328 to 1,808 s each on 16 vCPUs (AMD EPYC).", "ωB97X-D3(BJ) relaxation of a complex, its vibrations, and single points in four functionals, in PySCF, 2 runs (28 atoms): 4,464 to 5,912 s each on 16 vCPUs (AMD EPYC, Intel Xeon).", "CCSD(T) in a triple-zeta basis, and MP2 in that and a quadruple-zeta one, in PySCF (6 atoms): 564 s on 8 vCPUs (AMD EPYC).", "CCSD(T) in a triple-zeta basis, and MP2 in that and a quadruple-zeta one, in PySCF (22 atoms): 1,993 s on 32 vCPUs (AMD EPYC).", "CCSD(T) in a triple-zeta basis, and MP2 in that and a quadruple-zeta one, in PySCF, 2 runs (12 to 16 atoms): 795 to 1,313 s each on 16 vCPUs (AMD EPYC, Intel Xeon)."]}